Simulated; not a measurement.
{"material": "C2/m As₂Te₃(001) on P-3m1 BaMg₂Bi₂(10-11)", "family": "junctions of semiconductors and insulators", "design": {"substrate": "BaMg2Bi2", "film": "As2Te3", "fit": 1}, "method": "One abrupt interface between two stoichiometric slabs in vacuum, at 0 K, with the film strained to the substrate. Indices are on the axes of each space group's standard setting. Each crystal was relaxed beforehand in r²SCAN+rVV10 in VASP. The learned potential PET-MAD ranked its faces and endings, and with D3 chose the arrangement, and but for magnetic metals and some other magnets set the film's thinning and inner displacements and each slab's far face, which DFT holds as they are. r²SCAN+rVV10 in our DFT code (PAW, 480 eV, dipole correction) relaxed up to 6 Å on each side of the interface, and the same atoms of each slab alone, for up to three pairs of endings. The values are those of the pair with the highest work of separation less the cost of its two cuts, which is the potential's less what the bare slabs gain in DFT. Band edges are those of the unstrained bulk crystals in HSE06, plus any spin–orbit shift, lined up by the atoms' potentials in each slab's middle, and followed to the interface along any field there. The spin–orbit shifts of BaMg₂Bi₂ and As₂Te₃ are HSE06's own, on that build. They're how far the whole zone's edges move, against the mean potential, when the coupling is turned on.", "check_against_measurements": {"summary": "The valence offsets were compared with published measurements on 103 pairs, whatever face was measured, and the conduction offsets on 40, many of them derived from measured gaps. They were 0.91 and 0.93 eV off (root mean square). Half of the valence offsets were within 0.38 eV, but 19 missed by over 1 eV, and the worst by 3.9 eV. Sorted afterwards, those with a face that is said to be made neutral by a partly filled plane, or with a warning of a field, did no better than predicting no change, and those with a gap of over 6 eV were about 1.2 eV off. The work and the dipole are unchecked. About a fifth of the library was added after this comparison: most of its magnets, ordered alloys and semimetals, every crystal of over 24 atoms, and those with Pr, Nd or a noble gas.", "properties": {"valence offset": {"bar": "missed, with a mean error in a change of 0.92 eV, against a bar of 0.35 and 1.76 for predicting no change", "least_change_taken_as_resolved": "0.95 eV"}, "conduction offset": {"bar": "missed, with a mean error in a change of 0.70 eV, against a bar of 0.35 and 1.42 for predicting no change", "least_change_taken_as_resolved": "0.95 eV"}}}, "known_limit": "Our DFT code often warns that a k-mesh, which is shifted off Γ, lacks the crystal's symmetry. For 107 bulk crystals with that warning, the HSE06 gaps were within 0.1 eV of VASP's. Its effect on the slabs is untested.", "warnings": ["Nothing tests how far the two crystals would react in time, or whether this interface could be grown. Other faces, endings or oxygen contents can give very different values."], "caution": "Some of these results are doubtful; see the notes after them.", "substrate": {"formula": "BaMg2Bi2", "space_group": "P-3m1", "lattice_lengths_A": [4.86, 4.86, 8.248], "face": "(10-11)", "cells_in_the_ending": 1, "outer_planes_before_relaxing": "Mg, BaBi at 1.0 Å, Bi at 1.3 Å, Mg at 2.2 Å", "on_the_relaxed_bare_face": "each element's outermost atom lies at a depth of 0.0 Å for Mg, 0.3 Å for Bi and 0.6 Å for Ba", "hse06_gap_eV": 0.49, "r2scan_rvv10_gap_without_spin_orbit_coupling_eV": 1.05, "spin_orbit_coupling_included": true, "bare_ionisation_energy_eV": 3.27, "bare_electron_affinity_eV": 2.78}, "film": {"formula": "As2Te3", "space_group": "C2/m", "lattice_lengths_A": [14.653, 4.022, 10.022], "face": "(001)", "cells_in_the_ending": 1, "outer_planes_before_relaxing": "As, Te at 1.0 Å, Te at 1.5 Å, As at 3.0 Å", "on_the_relaxed_bare_face": "each element's outermost atom lies at a depth of 0.0 Å for As and 0.8 Å for Te", "note": "The lattice lengths are the unstrained crystal's, and the bare levels the strained film's.", "hse06_gap_eV": 0.58, "r2scan_rvv10_gap_without_spin_orbit_coupling_eV": 0.57, "spin_orbit_coupling_included": true, "bare_ionisation_energy_eV": 4.76, "bare_electron_affinity_eV": 4.18}, "fit": "3 cells of As₂Te₃(001) on 2 of BaMg₂Bi₂(10-11), with [130] along [2-1-1-3], in 90.0 Å² and 150 atoms; the film is strained by +4.3% and −2.4% in the plane and +0.5% along its normal", "values": {"valence_offset_eV": null, "conduction_offset_eV": null, "work_of_separation_J_per_m2": 0.5, "shortest_distance_across_A": 2.9, "interface_dipole_eV": null, "alignment": null}, "standard_errors": {}, "definitions": {"valence_offset_eV": "The film's valence edge less the substrate's.", "conduction_offset_eV": "The film's conduction edge less the substrate's.", "work_of_separation_J_per_m2": "The energy to part the interface into two relaxed slabs, with the film still strained.", "shortest_distance_across_A": "The shortest distance between an atom of the substrate and one of the film.", "interface_dipole_eV": "How far joining raises the film's levels against the substrate's, from where a common vacuum level puts them."}, "search": ["the learned potential PET-MAD, with D3's dispersion, relaxed 32 placings, and has a work of separation of 0.56 J/m² for this one", "BaMg₂Bi₂ ends, before relaxing and in one cell of its face, in Mg, BaBi at 1.0 Å, Bi at 1.3 Å, Mg at 2.2 Å", "As₂Te₃ ends, before relaxing and in one cell of its face, in As, Te at 1.0 Å, Te at 1.5 Å, As at 3.0 Å"], "other_endings": [], "bonding": "shortest distance across 2.90 Å (Te–Mg, the film's atom first); contacts within 1.17 times their covalent radii and 0.7 Å of both atoms' shortest: Te–Mg 2.2 per nm² at 2.90–3.12 Å, As–Mg 1.1 per nm² at 2.94 Å, As–Ba 3.3 per nm² at 3.40–3.58 Å, Te–Ba 2.2 per nm² at 3.86–3.94 Å", "structure": {"cell_A": [[2.43, 9.26, 0.0], [-9.721, 0.0, 0.0], [0.0, 0.0, 64.0]], "symbols": "Mg Bi Ba Bi Mg Mg Bi Ba Bi Mg Mg Bi Ba Bi Mg Mg Bi Ba Bi Mg Mg Bi Ba Bi Mg Mg Bi Ba Bi Mg Mg Bi Ba Bi Mg Mg Bi Ba Bi Mg Mg Bi Ba Bi Mg Mg Bi Ba Bi Mg Mg Bi Ba Bi Mg Mg Bi Ba Bi Mg As Te Te As Te Te As Te Te As As Te Te As Te Te As Te Te As As Te Te As Te Te As Te Te As As Te Te As Te Te As Te Te As As Te Te As Te Te As Te Te As As Te Te As Te Te As Te Te As As Te Te As Te Te As Te Te As As Te Te As Te Te As Te Te As As Te Te As Te Te As Te Te As", "substrate_atoms": 60, "positions_from_the_learned_potential_A": [[-2.43, 4.9, 6.63], [-4.86, 6.36, 6.92], [-2.43, 8.95, 7.2], [-2.43, 2.22, 7.45], [-4.86, 3.63, 8.35], [-4.86, 6.78, 9.85], [-2.43, 8.27, 10.71], [-2.43, 1.61, 10.99], [-4.86, 4.19, 11.24], [-2.43, 5.66, 12.07], [-2.43, 8.73, 13.65], [-2.43, 0.94, 14.48], [-4.86, 3.52, 14.74], [-2.43, 6.1, 14.99], [-4.86, 7.57, 15.82], [-2.43, 1.38, 17.4], [-4.86, 2.85, 18.23], [-2.43, 5.43, 18.49], [-4.86, 8.02, 18.74], [-4.86, 0.22, 19.57], [-4.86, 3.3, 21.15], [-2.43, 4.76, 21.98], [-4.88, 7.35, 22.3], [-4.86, 0.65, 22.49], [-2.42, 2.13, 23.32], [-2.5, 5.19, 24.92], [-4.9, 6.68, 25.79], [-2.48, 9.19, 26.04], [-2.48, 2.49, 26.19], [-4.84, 4.06, 26.92], [-7.29, 4.9, 6.63], [-0.0, 6.36, 6.92], [-7.29, 8.95, 7.2], [-7.29, 2.22, 7.45], [-0.0, 3.63, 8.35], [0.0, 6.78, 9.85], [-7.29, 8.27, 10.71], [-7.29, 1.61, 10.99], [-0.0, 4.19, 11.24], [-7.29, 5.66, 12.07], [-7.29, 8.73, 13.65], [-7.29, 0.94, 14.48], [-0.0, 3.52, 14.74], [-7.29, 6.1, 14.99], [0.0, 7.57, 15.82], [-7.29, 1.38, 17.4], [0.0, 2.85, 18.23], [-7.29, 5.43, 18.49], [-0.0, 8.02, 18.74], [0.0, 0.22, 19.57], [-0.0, 3.3, 21.15], [-7.29, 4.76, 21.98], [0.02, 7.35, 22.31], [-0.01, 0.66, 22.54], [-7.3, 2.11, 23.24], [-7.24, 5.22, 24.88], [0.02, 6.62, 25.8], [-7.21, 9.17, 26.71], [-7.29, 2.54, 26.13], [-0.08, 3.89, 26.66], [-6.65, 5.75, 57.37], [-2.28, 4.18, 56.51], [0.99, 6.61, 55.92], [-1.68, 2.14, 54.54], [0.3, 3.68, 53.49], [-3.68, 3.06, 52.73], [-1.7, 4.6, 51.67], [0.46, 6.33, 50.23], [-1.13, 2.56, 49.73], [0.79, 4.09, 48.73], [-3.55, 3.16, 47.4], [-1.61, 4.67, 46.41], [1.64, 7.08, 45.91], [-1.05, 2.63, 44.45], [0.96, 4.19, 43.43], [-3.04, 3.53, 42.66], [-1.03, 5.11, 41.63], [1.13, 6.84, 40.19], [-0.46, 3.07, 39.68], [-8.26, 4.6, 38.69], [-2.87, 3.67, 37.35], [-0.94, 5.18, 36.36], [-2.55, 1.41, 35.87], [-0.38, 3.14, 34.41], [-8.12, 4.68, 33.32], [-2.35, 4.11, 32.56], [-0.41, 5.63, 31.52], [1.89, 7.38, 29.97], [0.18, 3.59, 29.54], [-7.61, 5.1, 28.51], [-4.22, 2.66, 57.37], [0.15, 1.09, 56.51], [-6.3, 3.53, 55.92], [-6.54, 8.31, 54.54], [-6.99, 0.59, 53.49], [1.18, 9.24, 52.73], [-8.99, 1.51, 51.67], [-6.84, 3.24, 50.23], [-5.99, 8.73, 49.73], [-6.5, 1.0, 48.73], [-1.11, 0.07, 47.4], [-8.9, 1.58, 46.41], [-5.65, 3.99, 45.91], [-5.91, 8.8, 44.45], [-6.33, 1.1, 43.43], [-0.61, 0.45, 42.66], [-8.32, 2.02, 41.63], [-6.16, 3.75, 40.19], [-5.32, 9.24, 39.68], [-5.83, 1.51, 38.69], [-0.44, 0.58, 37.35], [-8.23, 2.09, 36.36], [-7.41, 7.59, 35.87], [-7.67, 0.05, 34.41], [-5.7, 1.57, 33.32], [0.09, 1.0, 32.57], [-7.67, 2.48, 31.55], [-5.4, 4.23, 29.88], [-7.17, 0.37, 29.6], [-5.09, 1.76, 28.83], [0.64, 8.84, 57.37], [-4.71, 7.26, 56.51], [-3.87, 0.44, 55.92], [-4.11, 5.22, 54.54], [-2.13, 6.76, 53.49], [-6.11, 6.15, 52.73], [-4.13, 7.68, 51.67], [-4.4, 0.16, 50.23], [-3.56, 5.64, 49.73], [-1.64, 7.18, 48.73], [-5.98, 6.24, 47.4], [-4.04, 7.75, 46.41], [-3.22, 0.9, 45.91], [-3.48, 5.71, 44.45], [-1.47, 7.28, 43.43], [-5.47, 6.62, 42.66], [-3.46, 8.19, 41.63], [-3.73, 0.67, 40.19], [-2.89, 6.16, 39.68], [-0.96, 7.69, 38.69], [-5.3, 6.75, 37.35], [-3.37, 8.27, 36.36], [-4.98, 4.5, 35.87], [-2.81, 6.22, 34.41], [-0.84, 7.77, 33.35], [-4.86, 7.08, 32.63], [-2.85, 8.61, 31.56], [-3.09, 1.11, 30.45], [-2.26, 6.64, 29.51], [-0.36, 8.21, 28.7]], "relaxed_positions_A": [[-2.43, 4.9, 6.63], [-4.86, 6.36, 6.92], [-2.43, 8.95, 7.2], [-2.43, 2.22, 7.45], [-4.86, 3.63, 8.35], [-4.86, 6.78, 9.85], [-2.43, 8.27, 10.71], [-2.43, 1.61, 10.99], [-4.86, 4.19, 11.24], [-2.43, 5.66, 12.07], [-2.43, 8.73, 13.65], [-2.43, 0.94, 14.48], [-4.86, 3.52, 14.74], [-2.43, 6.1, 14.99], [-4.86, 7.57, 15.82], [-2.43, 1.38, 17.4], [-4.86, 2.85, 18.23], [-2.43, 5.43, 18.49], [-4.86, 8.02, 18.74], [-4.86, 0.22, 19.57], [-4.86, 3.3, 21.15], [-2.43, 4.76, 21.98], [-4.88, 7.35, 22.27], [-4.86, 0.64, 22.5], [-2.43, 2.12, 23.3], [-2.51, 5.2, 24.88], [-4.89, 6.69, 25.83], [-2.47, 9.19, 26.02], [-2.49, 2.48, 26.2], [-4.83, 4.05, 26.89], [-7.29, 4.9, 6.63], [-0.0, 6.36, 6.92], [-7.29, 8.95, 7.2], [-7.29, 2.22, 7.45], [-0.0, 3.63, 8.35], [0.0, 6.78, 9.85], [-7.29, 8.27, 10.71], [-7.29, 1.61, 10.99], [0.0, 4.19, 11.24], [-7.29, 5.66, 12.07], [-7.29, 8.73, 13.65], [-7.29, 0.94, 14.48], [0.0, 3.52, 14.74], [-7.29, 6.1, 14.99], [0.0, 7.57, 15.82], [-7.29, 1.38, 17.4], [0.0, 2.85, 18.23], [-7.29, 5.43, 18.49], [0.0, 8.02, 18.74], [0.0, 0.22, 19.57], [0.0, 3.3, 21.15], [-7.29, 4.76, 21.98], [0.02, 7.35, 22.25], [-0.0, 0.65, 22.57], [-7.29, 2.12, 23.23], [-7.22, 5.24, 24.85], [0.02, 6.62, 25.79], [-7.25, 9.17, 26.61], [-7.29, 2.55, 26.17], [-0.11, 3.89, 26.64], [-6.64, 5.78, 57.34], [-2.27, 4.21, 56.48], [1.0, 6.64, 55.88], [-1.66, 2.17, 54.5], [0.31, 3.71, 53.45], [-3.67, 3.09, 52.69], [-1.69, 4.63, 51.64], [0.47, 6.36, 50.2], [-1.12, 2.59, 49.69], [0.81, 4.12, 48.69], [-3.53, 3.19, 47.36], [-1.6, 4.7, 46.37], [1.66, 7.11, 45.88], [-1.04, 2.66, 44.42], [0.97, 4.22, 43.4], [-3.03, 3.56, 42.62], [-1.02, 5.14, 41.59], [1.14, 6.87, 40.15], [-0.45, 3.1, 39.65], [-8.24, 4.63, 38.65], [-2.86, 3.7, 37.32], [-0.93, 5.21, 36.33], [-2.53, 1.44, 35.83], [-0.37, 3.17, 34.37], [-8.12, 4.69, 33.3], [-2.33, 4.14, 32.54], [-0.38, 5.65, 31.5], [1.85, 7.34, 29.96], [0.16, 3.58, 29.52], [-7.63, 5.04, 28.42], [-4.21, 2.69, 57.34], [0.16, 1.12, 56.48], [-6.29, 3.56, 55.88], [-6.52, 8.34, 54.5], [-6.98, 0.62, 53.45], [1.19, 9.27, 52.69], [-8.98, 1.54, 51.64], [-6.82, 3.27, 50.2], [-5.98, 8.76, 49.69], [-6.48, 1.03, 48.69], [-1.1, 0.1, 47.36], [-8.89, 1.61, 46.37], [-5.64, 4.02, 45.88], [-5.9, 8.83, 44.42], [-6.32, 1.13, 43.4], [-0.59, 0.48, 42.62], [-8.31, 2.05, 41.59], [-6.15, 3.78, 40.15], [-5.31, 9.27, 39.65], [-5.81, 1.54, 38.65], [-0.43, 0.61, 37.32], [-8.22, 2.12, 36.33], [-7.39, 7.62, 35.83], [-7.66, 0.08, 34.37], [-5.69, 1.59, 33.32], [0.09, 1.01, 32.57], [-7.65, 2.5, 31.56], [-5.45, 4.24, 29.94], [-7.15, 0.4, 29.59], [-5.1, 1.85, 28.82], [0.65, 8.87, 57.34], [-4.7, 7.29, 56.48], [-3.86, 0.47, 55.88], [-4.09, 5.25, 54.5], [-2.12, 6.79, 53.45], [-6.1, 6.18, 52.69], [-4.12, 7.71, 51.64], [-4.39, 0.19, 50.2], [-3.55, 5.67, 49.69], [-1.62, 7.21, 48.69], [-5.96, 6.27, 47.36], [-4.03, 7.78, 46.37], [-3.21, 0.93, 45.88], [-3.47, 5.74, 44.42], [-1.46, 7.31, 43.4], [-5.46, 6.65, 42.62], [-3.45, 8.22, 41.59], [-3.72, 0.7, 40.15], [-2.88, 6.19, 39.65], [-0.95, 7.72, 38.65], [-5.29, 6.78, 37.32], [-3.36, 8.3, 36.33], [-4.96, 4.53, 35.83], [-2.8, 6.25, 34.37], [-0.83, 7.79, 33.34], [-4.82, 7.13, 32.63], [-2.82, 8.64, 31.52], [-3.1, 1.12, 30.48], [-2.23, 6.68, 29.47], [-0.3, 8.24, 28.69]], "largest_force_eV_per_A": 0.029}, "notes_on_the_results": {"warnings": ["The comparison with measurements had no search of the whole zone, and took every spin–orbit shift from r²SCAN, so it doesn't test how the edges of BaMg₂Bi₂ and As₂Te₃ are found here."], "why_null": "Values of valence_offset_eV, conduction_offset_eV, interface_dipole_eV and alignment that aren't known to be sound are left out."}, "run_times": ["structure search with the learned potential PET-MAD and D3 (150 atoms): 266 s on 16 vCPUs (AMD EPYC).", "r²SCAN+rVV10 potentials and edges of a bulk crystal in our DFT code, 2 runs (5 to 10 atoms): 4 to 6 s each on 16 vCPUs (AMD EPYC).", "HSE06 band edges of a bulk crystal in our DFT code, 2 runs (5 to 10 atoms): 9 to 19 s each on 16 vCPUs (AMD EPYC).", "r²SCAN+rVV10 relaxation of a slab in our DFT code, 3 runs (60 to 150 atoms): 82 to 488 s each on 16 vCPUs (Intel Xeon).", "r²SCAN+rVV10 single point of a slab in our DFT code, 3 runs (60 to 150 atoms): 27 to 365 s each on 16 vCPUs (Intel Xeon).", "HSE06 band edges of BaMg₂Bi₂, at listed points and over the zone, in our DFT code (5 atoms): 14 s on 16 vCPUs (Intel Xeon).", "HSE06 band edges of BaMg₂Bi₂ over the zone, without and with spin–orbit coupling, each started from r²SCAN, in our DFT code (5 atoms): 392 s on 16 vCPUs (Intel Xeon).", "HSE06 band edges of As₂Te₃, at listed points and over the zone, in our DFT code (10 atoms): 22 s on 16 vCPUs (AMD EPYC).", "HSE06 band edges of As₂Te₃ over the zone, without and with spin–orbit coupling, each started from r²SCAN, in our DFT code (10 atoms): 510 s on 16 vCPUs (Intel Xeon)."]}